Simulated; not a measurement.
{"series": "Ge in conducting borides, oxides and phosphides, on a non-metal's site", "what_changes": "the host", "about": "These values are gathered from the members' own records, and the series may have further members that aren't given here. A pair of members is compared in the methods that have both. The methods disagree on it if two put it in opposite orders, each by more than any stated margin, and it's otherwise too close to tell if one is within that margin. Signs are counted likewise. A percentage is null where the mean size is within the margin. Agreement between methods doesn't show that they're right.", "quantities": [{"quantity": "the solution energy from the guest's element, with the replaced atom going to its own pure element, in eV", "methods_and_checks": [{"for": ["TiB₂ (B site)", "ZrB₂ (B site)", "NbB₂ (B site)", "MoP (P site)", "HfB₂ (B site)", "TaB₂ (B site)", "IrO₂ (O site)"], "about": "Calculated in the DFT code at 0 K, at r²SCAN's structures, which began from a learned potential's search. The other methods are single points. These solution energies haven't been checked against measurements."}, {"for": ["RuO₂ (O site)"], "about": "The other methods are single points. These solution energies haven't been checked against measurements."}], "members": [{"member": "TiB₂ (B site)", "note": "Its own record lists a doubt.", "r²SCAN": 4.5, "PBEsol": 4.3, "RPBE": 4.43, "optB86b-vdW": 4.37}, {"member": "ZrB₂ (B site)", "note": "Its own record lists a doubt.", "r²SCAN": 3.22, "PBEsol": 3.1, "RPBE": 3.28, "optB86b-vdW": 3.2}, {"member": "NbB₂ (B site)", "note": "Its own record lists a doubt.", "r²SCAN": 4.65, "PBEsol": 4.55, "RPBE": 4.63, "optB86b-vdW": 4.56}, {"member": "MoP (P site)", "r²SCAN": 1.34, "PBEsol": 1.29, "RPBE": 1.23, "optB86b-vdW": 1.24}, {"member": "RuO₂ (O site)"}, {"member": "HfB₂ (B site)", "note": "Its own record lists a doubt.", "r²SCAN": 4.03, "PBEsol": 3.85, "RPBE": 4.0, "optB86b-vdW": 3.93}, {"member": "TaB₂ (B site)", "note": "Its own record lists a doubt.", "r²SCAN": 5.3, "PBEsol": 5.18, "RPBE": 5.2, "optB86b-vdW": 5.16}, {"member": "IrO₂ (O site)", "r²SCAN": 5.39, "PBEsol": 5.33, "RPBE": 4.69, "optB86b-vdW": 5.34}]}]}